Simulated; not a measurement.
{"series": "The size of Nb on a site of Si in crystals with a gap, at the charge 0", "what_changes": "the host", "about": "These values are gathered from the members' own records, and the series may have further members that aren't given here. A pair of members is compared in the methods that have both. The methods disagree on it if two put it in opposite orders, each by more than any stated margin, and it's otherwise too close to tell if one is within that margin. Signs are counted likewise. A percentage is null where the mean size is within the margin. Agreement between methods doesn't show that they're right.", "quantities": [{"quantity": "the relaxation volume, in Å³", "methods_and_checks": ["Plane-wave PAW DFT, from supercells' stresses, with each method on its own lattice. Against measurements, and as a share of their mean size, HSE06 missed the volumes of 12 dopants in Si, Ge, GaAs and diamond by 20% on average, the pressure shifts of 16 levels in Si, Ge, GaAs and InP by 19%, and the traceless dipoles of 6 defects in Si and diamond by 26%, with every clear sign right. Most of those levels' shifts are largely the band's own. No other host was checked, and so no oxide or nitride."], "members": [{"member": "4H-SiC", "HSE06": 8.4, "DD-r²SCAN": 8.6, "r²SCAN": 8.6}, {"member": "SiGe ordered as zinc blende", "HSE06": 10.9, "DD-r²SCAN": 11.0, "r²SCAN": 10.9}, {"member": "silicon", "HSE06": 10.2, "DD-r²SCAN": 10.2, "r²SCAN": 10.0}, {"member": "α-quartz", "note": "This volume may depend on the supercell."}, {"member": "β-Si3N4", "HSE06": 10.5, "DD-r²SCAN": 10.6, "r²SCAN": 10.8}]}]}